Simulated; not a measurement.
{"material": "amorphous Si₄₉Sr₂₆Sc₂₅ oxynitride with 22% N", "family": "silicate, aluminate and oxynitride glasses", "design": {"Al": 0, "Mg": 0, "Sr": 26, "La": 0, "Y": 0, "Sc": 25, "Ta": 0, "Ti": 0, "nitrogen": 22}, "nominal_atomic_percent": {"Si": 19.96, "Sr": 10.59, "Sc": 10.18, "O": 46.23, "N": 13.04}, "method": "One small cell of this glass, which a learned potential quenched from the melt. r²SCAN in the DFT code relaxed the atoms without spin, in a cell whose volume the potential had set, and HSE06 was run on the result. A gap lies between a cell's highest filled and lowest empty levels at Γ, so tail and defect states count. The formation energy is from the elements' crystals and O₂ and N₂ molecules, with no correction. The quench is many orders of magnitude faster than any real melt's, and the glass has no hydrogen or pores, so a deposited film may be denser or lighter. This composition may crystallise, unmix or lose nitrogen when it is really melted.", "check_against_measurements": "None of these values has been checked against measurements.", "atoms_in_the_cell": {"N": 10, "O": 37, "Sc": 8, "Si": 16, "Sr": 8}, "shows_crystalline_order": false, "formation_energy_ev_per_atom": -2.8, "r2scan_gap_ev": 3.115, "hse06_gap_ev": 4.267, "relaxation": {"converged": true, "steps": 7, "energy_change_ev": -0.126, "largest_force_left_ev_per_angstrom": 0.053}, "structure_from_the_learned_potential": {"cubic_cell_side_angstrom": 10.284, "positions_angstrom": {"N": [[9.012, 1.993, 5.41], [5.778, 6.236, 2.154], [2.609, 2.157, 2.804], [3.645, 9.994, 3.805], [8.455, 0.386, 3.061], [1.939, 7.86, 5.242], [3.419, 4.638, 2.649], [6.496, 6.514, 9.611], [4.323, 7.15, 3.993], [8.85, 8.234, 2.083]], "O": [[2.617, 2.675, 7.768], [9.546, 9.511, 5.502], [6.768, 4.102, 8.213], [1.089, 9.343, 7.374], [7.217, 6.836, 4.44], [9.252, 4.602, 6.253], [0.371, 0.872, 0.356], [1.393, 5.4, 7.028], [4.778, 2.022, 6.439], [6.235, 8.865, 2.989], [2.463, 1.515, 5.461], [1.011, 0.121, 3.556], [7.863, 9.77, 8.648], [3.275, 7.241, 1.509], [0.754, 3.725, 4.512], [9.461, 5.635, 8.63], [7.543, 1.964, 9.812], [3.42, 4.196, 5.626], [1.0, 8.363, 0.731], [10.075, 2.969, 9.021], [8.372, 5.737, 1.121], [5.415, 0.717, 9.296], [7.085, 0.099, 5.362], [4.405, 9.037, 6.074], [8.441, 4.243, 3.868], [6.613, 4.134, 0.563], [2.068, 6.334, 9.567], [0.683, 5.807, 3.124], [9.843, 7.236, 6.544], [9.775, 3.258, 1.326], [5.265, 2.521, 3.702], [4.381, 4.638, 8.943], [4.756, 2.417, 1.182], [5.572, 6.212, 7.078], [1.808, 3.316, 0.304], [3.28, 8.709, 9.643], [6.958, 10.016, 0.889]], "Sc": [[5.523, 2.859, 9.647], [5.22, 0.708, 4.951], [2.262, 4.366, 8.906], [9.029, 6.283, 2.984], [1.945, 5.476, 4.821], [0.09, 9.797, 1.953], [8.423, 4.099, 9.57], [1.33, 3.857, 2.43]], "Si": [[2.378, 0.897, 3.88], [4.057, 6.187, 2.482], [9.468, 3.541, 4.961], [5.81, 5.453, 8.495], [2.35, 7.651, 0.202], [3.474, 8.542, 4.733], [6.731, 5.771, 0.817], [0.384, 2.478, 0.19], [10.072, 5.695, 7.144], [4.07, 2.978, 2.588], [7.672, 9.388, 2.302], [6.007, 7.299, 3.492], [0.561, 8.546, 6.061], [7.004, 0.419, 9.65], [3.282, 2.726, 6.27], [8.609, 0.494, 4.758]], "Sr": [[3.33, 7.165, 7.532], [4.37, 10.007, 1.276], [3.301, 0.201, 7.926], [6.27, 4.323, 5.551], [7.135, 8.236, 6.61], [7.533, 2.594, 2.272], [9.745, 0.958, 7.68], [9.104, 7.683, 9.894]]}}, "structure_relaxed_by_dft": {"cubic_cell_side_angstrom": 10.284, "positions_angstrom": {"N": [[9.004, 2.01, 5.387], [5.8, 6.228, 2.159], [2.578, 2.161, 2.806], [3.615, 9.997, 3.799], [8.449, 0.404, 3.058], [1.934, 7.844, 5.241], [3.438, 4.63, 2.664], [6.551, 6.475, 9.609], [4.339, 7.165, 3.983], [8.853, 8.234, 2.081]], "O": [[2.602, 2.691, 7.76], [9.534, 9.523, 5.512], [6.75, 4.094, 8.187], [1.102, 9.369, 7.356], [7.238, 6.874, 4.43], [9.268, 4.619, 6.271], [0.383, 0.854, 0.31], [1.407, 5.401, 7.04], [4.761, 2.033, 6.431], [6.233, 8.884, 2.978], [2.459, 1.512, 5.459], [0.977, 0.124, 3.587], [7.873, 9.766, 8.647], [3.297, 7.226, 1.502], [0.773, 3.746, 4.549], [9.453, 5.653, 8.629], [7.521, 1.957, 9.79], [3.425, 4.205, 5.628], [1.038, 8.375, 0.744], [10.02, 2.969, 9.057], [8.378, 5.7, 1.139], [5.409, 0.691, 9.295], [7.081, 0.093, 5.369], [4.384, 9.043, 6.071], [8.481, 4.303, 3.876], [6.628, 4.108, 0.567], [2.072, 6.316, 9.581], [0.71, 5.809, 3.138], [9.866, 7.248, 6.56], [9.858, 3.18, 1.419], [5.256, 2.486, 3.675], [4.4, 4.649, 8.959], [4.686, 2.418, 1.148], [5.567, 6.22, 7.077], [1.803, 3.309, 0.264], [3.289, 8.675, 9.621], [6.975, 10.008, 0.873]], "Sc": [[5.516, 2.841, 9.662], [5.205, 0.695, 4.97], [2.299, 4.369, 8.93], [9.055, 6.291, 2.981], [1.941, 5.471, 4.813], [0.123, 9.801, 1.954], [8.382, 4.116, 9.497], [1.321, 3.87, 2.436]], "Si": [[2.353, 0.899, 3.88], [4.077, 6.182, 2.481], [9.475, 3.566, 4.977], [5.821, 5.46, 8.484], [2.362, 7.636, 0.203], [3.457, 8.543, 4.721], [6.747, 5.738, 0.82], [0.38, 2.46, 0.196], [10.09, 5.706, 7.154], [4.05, 2.964, 2.586], [7.682, 9.397, 2.299], [6.018, 7.317, 3.484], [0.558, 8.566, 6.056], [6.997, 0.41, 9.638], [3.261, 2.728, 6.26], [8.598, 0.499, 4.753]], "Sr": [[3.295, 7.169, 7.535], [4.392, 9.96, 1.289], [3.257, 0.217, 7.956], [6.144, 4.331, 5.497], [7.141, 8.226, 6.6], [7.589, 2.627, 2.309], [9.728, 0.968, 7.678], [9.083, 7.698, 9.915]]}}, "run_times": ["a learned potential's quench at 7 K/ps in LAMMPS, 4 melts to a run, 4 runs (398 to 402 atoms): 4,528 to 4,970 s each on 4 vCPUs (AMD EPYC).", "a learned potential's quench of 6 small cells in LAMMPS (79 atoms): 316 s on 4 vCPUs (AMD EPYC).", "r²SCAN relaxation, 6 runs (78 to 81 atoms): 37 to 78 s each on 16 vCPUs (AMD EPYC).", "r²SCAN single point, 6 runs (78 to 81 atoms): 6 to 10 s each on 16 vCPUs (AMD EPYC).", "HSE06 single point, 6 runs (78 to 81 atoms): 13 to 22 s each on 16 vCPUs (AMD EPYC)."]}